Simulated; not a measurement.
{"formula": "YPt2In5", "space_group": "Immm", "property": "Bader charges", "method": {"name": "r²SCAN, with Bader's analysis of the density", "program": "our DFT code", "known_error": "In our tests on over 100 crystals, our DFT code's and VASP's mean charges of an element differed by 0.01 e in the median, and by about 0.3 e at most, in perchlorates, where our DFT code's match a calculation with all the electrons."}, "notes": ["Sites are numbered by element in the order of the structure's list, and are given only where an element's atoms differ by 0.05 e or more.", "A Bader charge is not an oxidation state: in a salt it's usually smaller, and in an alloy it also counts how the atoms share the space.", "Our own script averages the atoms' charges, and gives any maximum of the density on a bond between two like atoms of a non-metal or metalloid to those atoms.", "Electrons between the atoms, as in an electride, count as an atom's unless the density has a maximum there.", "The values leave out spin–orbit coupling."], "values": {"mean_charges_e": {"Y": 1.84, "Pt": -1.58, "In": 0.27}, "charges_of_unlike_sites_e": {"In1": 0.16, "In2": 0.29}, "mean_basin_volumes_Å3": {"Y": 17.8, "Pt": 26.8, "In": 21.3}}, "structure": {"cell": {"a": 4.185, "b": 8.428, "c": 10.074}, "sites": [["Y", "2a", 0, 0, 0], ["Pt", "4j", 0.5, 0, 0.2257], ["In", "2d", 0.5, 0, 0.5], ["In", "8l", 0, 0.1897, 0.3455]], "relaxed_in": "r²SCAN", "starting_structure": "a guess, made by putting other elements into a known structure and scaling its cell"}, "ground_state": {"method": "r²SCAN", "program": "our DFT code", "energy_above_hull_meV_per_atom": 109, "magnetic_order": "none"}, "run_times": {"this_property": ["Our DFT code, r²SCAN single point with Bader charges (8 atoms, 540 k-points): 34 s on 4 vCPUs (AMD EPYC)."]}}